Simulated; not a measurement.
{"material": "Pmc2₁ InGaN₂(010) [wurtzite (10-10)] on R-3m YOF(0001)", "family": "junctions of semiconductors and insulators", "design": {"substrate": "YOF", "film": "InGaN2", "fit": 1}, "method": "One abrupt interface between two stoichiometric slabs in vacuum, at 0 K, with the film strained to the substrate. Indices are on the axes of each space group's standard setting. Each crystal was relaxed beforehand in r²SCAN+rVV10 in VASP. The learned potential PET-MAD ranked its faces and endings, and with D3 chose the arrangement, and but for magnetic metals and some other magnets set the film's thinning and inner displacements and each slab's far face, which DFT holds as they are. r²SCAN+rVV10 in our DFT code (PAW, 480 eV, dipole correction) relaxed up to 6 Å on each side of the interface, and the same atoms of each slab alone, for up to three pairs of endings. The values are those of the pair with the highest work of separation less the cost of its two cuts, which is the potential's less what the bare slabs gain in DFT. Band edges are those of the unstrained bulk crystals in HSE06, plus any spin–orbit shift from r²SCAN in VASP, lined up by the atoms' potentials in each slab's middle, and followed to the interface along any field there.", "check_against_measurements": {"summary": "The valence offsets were compared with published measurements on 103 pairs, whatever face was measured, and the conduction offsets on 40, many of them derived from measured gaps. They were 0.91 and 0.93 eV off (root mean square). Half of the valence offsets were within 0.38 eV, but 19 missed by over 1 eV, and the worst by 3.9 eV. Sorted afterwards, those with a face that is said to be made neutral by a partly filled plane, or with a warning of a field, did no better than predicting no change, and those with a gap of over 6 eV were about 1.2 eV off. The work and the dipole are unchecked. About a fifth of the library was added after this comparison: most of its magnets, ordered alloys and semimetals, every crystal of over 24 atoms, and those with Pr, Nd or a noble gas.", "properties": {"valence offset": {"bar": "missed, with a mean error in a change of 0.92 eV, against a bar of 0.35 and 1.76 for predicting no change", "least_change_taken_as_resolved": "0.95 eV"}, "conduction offset": {"bar": "missed, with a mean error in a change of 0.70 eV, against a bar of 0.35 and 1.42 for predicting no change", "least_change_taken_as_resolved": "0.95 eV"}}}, "known_limit": "Our DFT code often warns that a k-mesh, which is shifted off Γ, lacks the crystal's symmetry. For 107 bulk crystals with that warning, the HSE06 gaps were within 0.1 eV of VASP's. Its effect on the slabs is untested.", "warnings": ["Under this face, InGaN₂'s ordered cell has planes with unlike shares of In and Ga, where a random alloy's are alike. So its bare levels and the values belong to this ordering and ending, and needn't be the alloy's.", "InGaN₂ is a small ordered cell, which stands for a crystal whose mixed atoms are usually disordered. Its gap and band edges may differ from a random one's by a few tenths of an eV.", "Nothing tests how far the two crystals would react in time, or whether this interface could be grown. Other faces, endings or oxygen contents can give very different values."], "substrate": {"formula": "YOF", "space_group": "R-3m", "lattice_lengths_A": [3.786, 3.786, 18.832], "face": "(0001)", "cells_in_the_ending": 1, "outer_planes_before_relaxing": "F, Y at 1.0 Å, O at 1.6 Å", "on_the_relaxed_bare_face": "each element's outermost atom lies at a depth of 0.0 Å for F, 1.1 Å for Y and 1.6 Å for O", "hse06_gap_eV": 6.66, "r2scan_rvv10_gap_without_spin_orbit_coupling_eV": 5.47, "spin_orbit_coupling_included": true, "bare_ionisation_energy_eV": 7.53, "bare_electron_affinity_eV": 0.87}, "film": {"formula": "InGaN2", "space_group": "Pmc2_1", "lattice_lengths_A": [3.341, 5.848, 5.45], "face": "(010)", "cells_in_the_ending": 1, "outer_planes_before_relaxing": "GaN, InN at 1.0 Å", "on_the_relaxed_bare_face": "each element's outermost atom lies at a depth of 0.0 Å for N, 0.4 Å for Ga and 0.9 Å for In", "note": "The lattice lengths are the unstrained crystal's, and the bare levels the strained film's.", "hse06_gap_eV": 1.59, "r2scan_rvv10_gap_without_spin_orbit_coupling_eV": 0.82, "spin_orbit_coupling_included": true, "bare_ionisation_energy_eV": 6.54, "bare_electron_affinity_eV": 4.95}, "fit": "2 cells of InGaN₂(010) on 3 of YOF(0001), with [101] along [10-10], in 37.2 Å² and 118 atoms; the film is strained by +4.2% and −1.9% in the plane and −0.5% along its normal", "values": {"valence_offset_eV": 1.99, "conduction_offset_eV": -3.08, "work_of_separation_J_per_m2": 0.69, "shortest_distance_across_A": 2.0, "interface_dipole_eV": 1.0, "alignment": "straddling (type I), with the lower conduction edge in InGaN₂ and the higher valence edge in InGaN₂"}, "standard_errors": {"work_of_separation_J_per_m2": 0.01, "valence_offset_eV": 0.04, "conduction_offset_eV": 0.04, "interface_dipole_eV": 0.26, "shortest_distance_across_A": 0.17}, "definitions": {"valence_offset_eV": "The film's valence edge less the substrate's.", "conduction_offset_eV": "The film's conduction edge less the substrate's.", "work_of_separation_J_per_m2": "The energy to part the interface into two relaxed slabs, with the film still strained.", "shortest_distance_across_A": "The shortest distance between an atom of the substrate and one of the film.", "interface_dipole_eV": "How far joining raises the film's levels against the substrate's, from where a common vacuum level puts them.", "standard_errors": "Rough allowances for tied endings, a field in a slab, charge in r²SCAN's bands or a semimetal's gap on the k-mesh. They aren't statistical, and leave out the method's own error."}, "search": ["the learned potential PET-MAD, with D3's dispersion, relaxed 32 placings of 2 pairs of endings, and has a work of separation of 0.69 J/m² for this one", "YOF ends, before relaxing and in one cell of its face, in F, Y at 1.0 Å, O at 1.6 Å", "InGaN₂ ends, before relaxing and in one cell of its face, in GaN, InN at 1.0 Å", "InGaN₂'s indices are on its ordered cell's axes, and its (010) is the (10-10) face of its parent wurtzite"], "other_endings": ["in the same DFT with InGaN₂ ending in InN, GaN at 1.0 Å, GaN at 2.8 Å, which ranks 0.03 J/m² behind: valence offset +2.07 eV, conduction offset −3.00 eV, dipole +0.47 eV and work of separation 0.70 J/m², with a bare ionisation energy of 5.94 eV for InGaN₂ and In–F nearest across (its joined cell's furthest atom, of F, moved 0.56 Å)", "another pair of endings ties with the first, in this ranking or in the potential's alone, so its values could have come first"], "bonding": "shortest distance across 2.00 Å (Ga–F, the film's atom first); contacts within 1.17 times their covalent radii and 0.7 Å of both atoms' shortest: Ga–F 2.7 per nm² at 2.00 Å, N–Y 5.4 per nm² at 2.73–2.87 Å", "structure": {"cell_A": [[0.0, 6.558, 0.0], [-5.679, -3.279, 0.0], [0.0, 0.0, 56.0]], "symbols": "F Y O O Y F F Y O O Y F F Y O O Y F F Y O O Y F F Y O O Y F F Y O O Y F F Y O O Y F F Y O O Y F F Y O O Y F N Ga N In In N Ga N N Ga N In In N Ga N N Ga N In In N Ga N N Ga N In In N Ga N N Ga N In In N Ga N N Ga N In In N Ga N N Ga N In In N Ga N N Ga N In In N Ga N", "substrate_atoms": 54, "positions_from_the_learned_potential_A": [[-1.89, 1.1, 7.6], [-3.79, 2.19, 8.66], [-3.78, 0.0, 9.23], [-3.79, 2.19, 10.92], [-0.0, 0.0, 11.48], [-1.89, 1.09, 12.54], [-1.89, 3.28, 13.9], [-1.89, 1.09, 14.94], [-3.79, 2.19, 15.5], [-1.89, 1.09, 17.22], [-3.79, 2.19, 17.77], [-3.79, 0.0, 18.82], [-3.81, 2.19, 20.22], [-5.65, 3.26, 21.22], [-1.89, 1.13, 21.76], [-1.98, 3.34, 23.62], [-1.83, 1.13, 23.92], [-4.15, 2.26, 25.44], [-3.78, -2.18, 7.6], [-5.68, -1.09, 8.66], [-5.68, 3.28, 9.23], [-5.68, -1.09, 10.92], [-1.89, 3.28, 11.48], [-3.79, 4.37, 12.54], [-3.79, -0.0, 13.9], [-3.79, 4.37, 14.94], [-5.68, -1.09, 15.5], [-3.79, 4.37, 17.22], [-5.68, -1.09, 17.77], [-5.68, 3.28, 18.82], [-5.67, -1.1, 20.19], [-1.92, 3.32, 21.23], [-3.79, -2.15, 21.82], [-3.75, 0.03, 23.61], [-3.86, -2.18, 24.19], [-0.06, 2.04, 24.91], [-5.68, 1.1, 7.6], [-1.89, 5.46, 8.66], [-1.89, 3.28, 9.23], [-1.89, -1.09, 10.92], [-3.79, 0.0, 11.48], [-5.68, 1.09, 12.54], [-0.0, 6.56, 13.9], [-5.68, 1.09, 14.94], [-1.89, 5.46, 15.5], [-0.0, 4.37, 17.22], [-1.89, 5.46, 17.77], [-1.89, 3.28, 18.82], [-1.88, 5.47, 20.22], [-3.82, -0.01, 21.25], [-0.02, 4.3, 21.85], [-5.64, 3.2, 23.41], [-0.03, 4.32, 24.15], [-1.48, -0.52, 25.38], [-1.67, 0.89, 48.4], [-0.79, 2.43, 48.06], [-4.63, -0.94, 47.51], [-3.53, 0.95, 47.5], [-2.15, 3.35, 45.36], [-3.24, 1.46, 45.35], [-2.12, 0.12, 44.45], [-3.12, -1.6, 44.34], [-1.7, 0.85, 42.67], [-0.71, 2.57, 42.57], [-4.66, -0.99, 41.66], [-3.55, 0.92, 41.6], [-2.13, 3.38, 39.59], [-3.24, 1.47, 39.53], [-2.13, 0.11, 38.61], [-3.12, -1.61, 38.51], [-1.7, 0.85, 36.85], [-0.71, 2.57, 36.75], [-4.66, -0.99, 35.84], [-3.55, 0.92, 35.78], [-2.13, 3.38, 33.77], [-3.24, 1.47, 33.71], [-2.13, 0.11, 32.79], [-3.12, -1.61, 32.69], [-1.68, 0.85, 31.05], [-0.7, 2.59, 30.92], [-4.67, -0.99, 30.01], [-3.53, 0.89, 30.0], [-2.13, 3.38, 27.87], [-3.1, 1.41, 27.9], [-2.19, -0.2, 27.21], [-3.26, -1.71, 26.85], [-4.51, 2.53, 48.4], [-3.63, 4.07, 48.06], [-1.79, 3.98, 47.51], [-0.7, 5.87, 47.5], [-4.99, -1.56, 45.36], [-0.4, -0.18, 45.35], [-4.96, 1.76, 44.45], [-0.28, 3.31, 44.34], [-4.54, 2.49, 42.67], [-3.55, 4.21, 42.57], [-1.82, 3.93, 41.66], [-0.71, 5.84, 41.6], [-4.97, -1.54, 39.59], [-0.4, -0.17, 39.53], [-4.97, 1.75, 38.61], [-0.28, 3.31, 38.51], [-4.54, 2.49, 36.85], [-3.55, 4.21, 36.75], [-1.82, 3.93, 35.84], [-0.71, 5.84, 35.78], [-4.97, -1.54, 33.77], [-0.4, -0.17, 33.71], [-4.97, 1.75, 32.79], [-0.28, 3.31, 32.69], [-4.53, 2.48, 31.03], [-3.55, 4.22, 30.91], [-1.83, 3.92, 30.0], [-0.72, 5.82, 30.01], [-5.07, -1.45, 27.87], [-0.39, -0.12, 27.94], [-4.91, 1.75, 27.3], [-0.25, 3.54, 26.98]], "relaxed_positions_A": [[-1.89, 1.1, 7.6], [-3.79, 2.19, 8.66], [-3.78, 0.0, 9.23], [-3.79, 2.19, 10.92], [-0.0, 0.0, 11.48], [-1.89, 1.09, 12.54], [-1.89, 3.28, 13.9], [-1.89, 1.09, 14.94], [-3.79, 2.19, 15.5], [-1.89, 1.09, 17.22], [-3.79, 2.19, 17.77], [-3.79, 0.0, 18.82], [-3.81, 2.19, 20.19], [-5.65, 3.25, 21.22], [-1.89, 1.12, 21.74], [-1.98, 3.34, 23.59], [-1.84, 1.12, 23.91], [-4.14, 2.25, 25.4], [-3.78, -2.18, 7.6], [-5.68, -1.09, 8.66], [-5.68, 3.28, 9.23], [-5.68, -1.09, 10.92], [-1.89, 3.28, 11.48], [-3.79, 4.37, 12.54], [-3.79, 0.0, 13.9], [-3.79, 4.37, 14.94], [-5.68, -1.09, 15.5], [-3.79, 4.37, 17.22], [-5.68, -1.09, 17.77], [-5.68, 3.28, 18.82], [-5.67, -1.1, 20.17], [-1.92, 3.32, 21.23], [-3.79, -2.15, 21.8], [-3.75, 0.02, 23.59], [-3.86, -2.19, 24.19], [-0.06, 2.04, 24.86], [-5.68, 1.1, 7.6], [-1.89, 5.46, 8.66], [-1.89, 3.28, 9.23], [-1.89, -1.09, 10.92], [-3.79, 0.0, 11.48], [-5.68, 1.09, 12.54], [0.0, 6.56, 13.9], [-5.68, 1.09, 14.94], [-1.89, 5.46, 15.5], [0.0, 4.37, 17.22], [-1.89, 5.46, 17.77], [-1.89, 3.28, 18.82], [-1.88, 5.46, 20.19], [-3.81, -0.02, 21.25], [-0.02, 4.29, 21.82], [-5.64, 3.2, 23.39], [-0.03, 4.31, 24.15], [-1.46, -0.51, 25.35], [-1.66, 0.91, 48.37], [-0.77, 2.45, 48.04], [-4.61, -0.92, 47.48], [-3.52, 0.97, 47.47], [-2.13, 3.37, 45.33], [-3.23, 1.48, 45.32], [-2.11, 0.14, 44.42], [-3.1, -1.59, 44.31], [-1.69, 0.87, 42.64], [-0.69, 2.59, 42.54], [-4.64, -0.97, 41.63], [-3.54, 0.94, 41.57], [-2.12, 3.4, 39.56], [-3.22, 1.49, 39.5], [-2.11, 0.13, 38.58], [-3.11, -1.59, 38.48], [-1.69, 0.87, 36.82], [-0.69, 2.59, 36.72], [-4.64, -0.97, 35.81], [-3.54, 0.94, 35.75], [-2.12, 3.4, 33.74], [-3.22, 1.49, 33.68], [-2.11, 0.13, 32.76], [-3.11, -1.59, 32.66], [-1.67, 0.87, 31.02], [-0.69, 2.6, 30.89], [-4.66, -0.97, 29.97], [-3.53, 0.9, 29.98], [-2.13, 3.39, 27.84], [-3.1, 1.42, 27.87], [-2.19, -0.2, 27.19], [-3.27, -1.7, 26.81], [-4.5, 2.55, 48.37], [-3.61, 4.09, 48.04], [-1.77, 4.0, 47.48], [-0.68, 5.89, 47.47], [-4.97, -1.55, 45.33], [-0.39, -0.16, 45.32], [-4.95, 1.78, 44.42], [-0.26, 3.33, 44.31], [-4.53, 2.51, 42.64], [-3.53, 4.23, 42.54], [-1.8, 3.95, 41.63], [-0.7, 5.86, 41.57], [-4.96, -1.52, 39.56], [-0.38, -0.15, 39.5], [-4.95, 1.77, 38.58], [-0.27, 3.33, 38.48], [-4.53, 2.51, 36.82], [-3.53, 4.23, 36.72], [-1.8, 3.95, 35.81], [-0.7, 5.86, 35.75], [-4.96, -1.52, 33.74], [-0.38, -0.15, 33.68], [-4.95, 1.77, 32.76], [-0.27, 3.33, 32.66], [-4.51, 2.5, 31.0], [-3.54, 4.24, 30.88], [-1.82, 3.94, 29.97], [-0.71, 5.83, 29.99], [-5.07, -1.44, 27.84], [-0.38, -0.11, 27.91], [-4.91, 1.74, 27.28], [-0.26, 3.54, 26.91]], "largest_force_eV_per_A": 0.074}, "run_times": ["structure search with the learned potential PET-MAD and D3 (118 atoms): 280 s on 16 vCPUs (AMD EPYC).", "r²SCAN+rVV10 potentials and edges of a bulk crystal in our DFT code, 2 runs (6 to 8 atoms): 4 to 11 s each on 16 vCPUs (AMD EPYC).", "HSE06 band edges of a bulk crystal in our DFT code, 2 runs (6 to 8 atoms): 9 to 22 s each on 16 vCPUs (AMD EPYC).", "r²SCAN+rVV10 relaxation of a slab in our DFT code, 5 runs (54 to 118 atoms): 47 to 452 s each on 16 vCPUs (AMD EPYC, Intel Xeon).", "r²SCAN+rVV10 single point of a slab in our DFT code, 5 runs (54 to 118 atoms): 19 to 139 s each on 16 vCPUs (AMD EPYC, Intel Xeon)."]}